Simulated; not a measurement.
{"material": "Ibam SiSe₂(100) on Cm AlGa₃N₄(010) [wurtzite (11-20)]", "family": "junctions of semiconductors and insulators", "design": {"substrate": "AlGa3N4", "film": "SiSe2", "fit": 1}, "method": "One abrupt interface between two stoichiometric slabs in vacuum, at 0 K, with the film strained to the substrate. Indices are on the axes of each space group's standard setting. Each crystal was relaxed beforehand in r²SCAN+rVV10 in VASP. The learned potential PET-MAD ranked its faces and endings, and with D3 chose the arrangement, and but for magnetic metals and some other magnets set the film's thinning and inner displacements and each slab's far face, which DFT holds as they are. r²SCAN+rVV10 in our DFT code (PAW, 480 eV, dipole correction) relaxed up to 6 Å on each side of the interface, and the same atoms of each slab alone, for up to three pairs of endings. The values are those of the pair with the highest work of separation less the cost of its two cuts, which is the potential's less what the bare slabs gain in DFT. Band edges are those of the unstrained bulk crystals in HSE06, plus any spin–orbit shift from r²SCAN in VASP, lined up by the atoms' potentials in each slab's middle, and followed to the interface along any field there.", "check_against_measurements": {"summary": "The valence offsets were compared with published measurements on 103 pairs, whatever face was measured, and the conduction offsets on 40, many of them derived from measured gaps. They were 0.91 and 0.93 eV off (root mean square). Half of the valence offsets were within 0.38 eV, but 19 missed by over 1 eV, and the worst by 3.9 eV. Sorted afterwards, those with a face that is said to be made neutral by a partly filled plane, or with a warning of a field, did no better than predicting no change, and those with a gap of over 6 eV were about 1.2 eV off. The work and the dipole are unchecked. About a fifth of the library was added after this comparison: most of its magnets, ordered alloys and semimetals, every crystal of over 24 atoms, and those with Pr, Nd or a noble gas.", "properties": {"valence offset": {"bar": "missed, with a mean error in a change of 0.92 eV, against a bar of 0.35 and 1.76 for predicting no change", "least_change_taken_as_resolved": "0.95 eV"}, "conduction offset": {"bar": "missed, with a mean error in a change of 0.70 eV, against a bar of 0.35 and 1.42 for predicting no change", "least_change_taken_as_resolved": "0.95 eV"}}}, "known_limit": "Our DFT code often warns that a k-mesh, which is shifted off Γ, lacks the crystal's symmetry. For 107 bulk crystals with that warning, the HSE06 gaps were within 0.1 eV of VASP's. Its effect on the slabs is untested.", "warnings": ["AlGa₃N₄ is a small ordered cell, which stands for a crystal whose mixed atoms are usually disordered. Its gap and band edges may differ from a random one's by a few tenths of an eV.", "Nothing tests how far the two crystals would react in time, or whether this interface could be grown. Other faces, endings or oxygen contents can give very different values."], "caution": "Some of these results are doubtful; see the notes after them.", "substrate": {"formula": "AlGa3N4", "space_group": "Cm", "lattice_lengths_A": [11.642, 3.161, 5.475], "face": "(010)", "cells_in_the_ending": 1, "outer_planes_before_relaxing": "AlGa₃N₄, AlGa₃N₄ at 1.6 Å", "on_the_relaxed_bare_face": "each element's outermost atom lies at a depth of 0.0 Å for N, 0.2 Å for Ga and 0.3 Å for Al", "hse06_gap_eV": 3.73, "r2scan_rvv10_gap_without_spin_orbit_coupling_eV": 2.87, "spin_orbit_coupling_included": true, "bare_ionisation_energy_eV": 6.68, "bare_electron_affinity_eV": 2.95}, "film": {"formula": "SiSe2", "space_group": "Ibam", "lattice_lengths_A": [6.008, 9.642, 5.851], "face": "(100)", "cells_in_the_ending": 1, "outer_planes_before_relaxing": "Se₂, Si₂ at 1.3 Å, Se₂ at 2.6 Å", "on_the_relaxed_bare_face": "each element's outermost atom lies at a depth of 0.0 Å for Se and 1.3 Å for Si", "note": "The lattice lengths are the unstrained crystal's, and the bare levels the strained film's.", "hse06_gap_eV": 2.66, "r2scan_rvv10_gap_without_spin_orbit_coupling_eV": 2.04, "spin_orbit_coupling_included": true, "bare_ionisation_energy_eV": 6.19, "bare_electron_affinity_eV": 3.53}, "fit": "2 cells of SiSe₂(100) on 2 of AlGa₃N₄(010), with [011] along [001], in 112.5 Å² and 264 atoms; the film is strained by +3.4% and −3.6% in the plane and +0.2% along its normal", "values": {"valence_offset_eV": -0.18, "conduction_offset_eV": -1.26, "work_of_separation_J_per_m2": 0.3, "shortest_distance_across_A": 2.67, "interface_dipole_eV": -0.67, "alignment": "staggered (type II), with the lower conduction edge in SiSe₂ and the higher valence edge in AlGa₃N₄"}, "standard_errors": {}, "definitions": {"valence_offset_eV": "The film's valence edge less the substrate's.", "conduction_offset_eV": "The film's conduction edge less the substrate's.", "work_of_separation_J_per_m2": "The energy to part the interface into two relaxed slabs, with the film still strained.", "shortest_distance_across_A": "The shortest distance between an atom of the substrate and one of the film.", "interface_dipole_eV": "How far joining raises the film's levels against the substrate's, from where a common vacuum level puts them."}, "search": ["the learned potential PET-MAD, with D3's dispersion, relaxed 32 placings, and has a work of separation of 0.32 J/m² for this one", "AlGa₃N₄ ends, before relaxing and in one cell of its face, in AlGa₃N₄, AlGa₃N₄ at 1.6 Å", "SiSe₂ ends, before relaxing and in one cell of its face, in Se₂, Si₂ at 1.3 Å, Se₂ at 2.6 Å", "AlGa₃N₄'s indices are on its ordered cell's axes, and its (010) is the (11-20) face of its parent wurtzite"], "other_endings": [], "bonding": "shortest distance across 2.67 Å (Se–Al, the film's atom first); contacts within 1.17 times their covalent radii and 0.7 Å of both atoms' shortest: Se–Al 0.9 per nm² at 2.67 Å, Se–Ga 0.9 per nm² at 2.69 Å", "structure": {"cell_A": [[-10.951, 0.0, 0.0], [-5.476, -10.274, 0.0], [0.0, 0.0, 51.2]], "symbols": "Ga Ga Ga Al N N N N Ga Ga Ga Al N N N N Ga Ga Ga Al N N N N Ga Ga Ga Al N N N N Ga Ga Ga Al N N N N Ga Ga Ga Al N N N N Ga Ga Ga Al N N N N Ga Ga Ga Al N N N N Ga Ga Ga Al N N N N Ga Ga Ga Al N N N N Ga Ga Ga Al N N N N Ga Ga Ga Al N N N N Ga Ga Ga Al N N N N Ga Ga Ga Al N N N N Ga Ga Ga Al N N N N Ga Ga Ga Al N N N N Ga Ga Ga Al N N N N Ga Ga Ga Al N N N N Ga Ga Ga Al N N N N Ga Ga Ga Al N N N N Ga Ga Ga Al N N N N Ga Ga Ga Al N N N N Ga Ga Ga Al N N N N Ga Ga Ga Al N N N N Se Se Si Si Se Se Se Se Si Si Se Se Se Se Si Si Se Se Se Se Si Si Se Se Se Se Si Si Se Se Se Se Si Si Se Se Se Se Si Si Se Se Se Se Si Si Se Se Se Se Si Si Se Se Se Se Si Si Se Se Se Se Si Si Se Se Se Se Si Si Se Se", "substrate_atoms": 192, "positions_from_the_learned_potential_A": [[-8.41, -5.25, 7.09], [-9.87, -7.83, 7.11], [-2.92, -0.1, 7.09], [-9.86, -2.66, 7.13], [-8.2, -7.06, 6.95], [-10.07, -9.63, 6.84], [-8.24, -1.91, 6.9], [-10.05, -4.42, 6.88], [-10.98, -10.27, 8.41], [-7.28, -2.55, 8.42], [-10.97, -5.12, 8.41], [-7.29, -7.69, 8.44], [-10.92, -1.95, 8.48], [-7.3, -4.49, 8.45], [-5.52, -7.07, 8.46], [-7.31, -9.58, 8.45], [-8.22, -5.14, 10.06], [-10.03, -7.69, 10.07], [-8.21, -10.26, 10.07], [-10.03, -2.56, 10.07], [-8.17, -7.1, 10.05], [-10.05, -9.64, 10.03], [-8.24, -1.94, 10.04], [-10.04, -4.46, 10.04], [-5.48, -0.0, 11.62], [-7.3, -2.56, 11.62], [-10.94, -5.12, 11.62], [-7.3, -7.69, 11.62], [-10.91, -1.96, 11.62], [-7.3, -4.5, 11.62], [-5.51, -7.07, 11.62], [-7.29, -9.58, 11.62], [-8.21, -5.14, 13.21], [-10.04, -7.69, 13.21], [-8.2, -10.25, 13.21], [-10.04, -2.55, 13.21], [-8.17, -7.1, 13.21], [-10.04, -9.64, 13.21], [-8.25, -1.93, 13.21], [-10.03, -4.45, 13.21], [-5.48, -0.0, 14.79], [-7.3, -2.56, 14.79], [-10.94, -5.12, 14.79], [-7.3, -7.69, 14.79], [-10.91, -1.96, 14.79], [-7.3, -4.5, 14.79], [-5.51, -7.07, 14.79], [-7.29, -9.58, 14.79], [-8.21, -5.14, 16.37], [-10.04, -7.69, 16.37], [-8.2, -10.25, 16.37], [-10.04, -2.55, 16.37], [-8.17, -7.1, 16.37], [-10.04, -9.64, 16.37], [-8.25, -1.93, 16.37], [-10.03, -4.45, 16.37], [-5.48, -0.0, 17.95], [-7.3, -2.56, 17.95], [-10.94, -5.12, 17.95], [-7.3, -7.69, 17.95], [-10.91, -1.96, 17.95], [-7.3, -4.5, 17.95], [-5.51, -7.07, 17.95], [-7.29, -9.58, 17.95], [-8.22, -5.14, 19.53], [-10.04, -7.69, 19.53], [-8.2, -10.25, 19.53], [-10.03, -2.55, 19.52], [-8.18, -7.09, 19.52], [-10.03, -9.63, 19.52], [-8.25, -1.93, 19.52], [-10.03, -4.45, 19.53], [-10.94, -10.27, 21.09], [-7.29, -2.55, 21.08], [-10.95, -5.12, 21.1], [-7.3, -7.69, 21.08], [-10.9, -1.96, 21.08], [-7.32, -4.5, 21.12], [-5.51, -7.07, 21.09], [-7.3, -9.59, 21.12], [-8.25, -5.13, 22.74], [-10.05, -7.68, 22.74], [-8.2, -10.25, 22.76], [-10.02, -2.55, 22.68], [-8.19, -7.09, 22.68], [-10.02, -9.62, 22.7], [-8.25, -1.91, 22.68], [-10.05, -4.45, 22.7], [-5.66, -0.07, 24.05], [-7.13, -2.66, 24.05], [-11.11, -5.2, 24.14], [-7.12, -7.81, 24.02], [-10.93, -1.94, 24.15], [-7.34, -4.47, 24.31], [-5.51, -7.04, 24.24], [-7.27, -9.57, 24.28], [-2.94, -5.25, 7.09], [-4.39, -7.83, 7.11], [-8.39, -0.1, 7.09], [-4.38, -2.66, 7.13], [-13.67, -7.06, 6.95], [-15.55, -9.63, 6.84], [-2.76, -1.91, 6.9], [-4.57, -4.42, 6.88], [-5.5, -10.27, 8.41], [-1.81, -2.55, 8.42], [-5.49, -5.12, 8.41], [-12.76, -7.69, 8.44], [-5.44, -1.95, 8.48], [-12.78, -4.49, 8.45], [-10.99, -7.07, 8.46], [-12.78, -9.58, 8.45], [-2.75, -5.14, 10.06], [-4.56, -7.69, 10.07], [-13.69, -10.26, 10.07], [-4.55, -2.56, 10.07], [-13.64, -7.1, 10.05], [-15.53, -9.64, 10.03], [-2.76, -1.94, 10.04], [-4.57, -4.46, 10.04], [-10.95, -0.0, 11.62], [-1.82, -2.56, 11.62], [-5.47, -5.12, 11.62], [-12.77, -7.69, 11.62], [-5.43, -1.96, 11.62], [-12.78, -4.5, 11.62], [-10.99, -7.07, 11.62], [-12.77, -9.58, 11.62], [-13.69, -5.14, 13.21], [-4.56, -7.69, 13.21], [-13.68, -10.25, 13.21], [-4.56, -2.55, 13.21], [-13.65, -7.1, 13.21], [-15.51, -9.64, 13.21], [-2.77, -1.93, 13.21], [-4.56, -4.45, 13.21], [-10.95, -0.0, 14.79], [-1.82, -2.56, 14.79], [-5.47, -5.12, 14.79], [-12.77, -7.69, 14.79], [-5.43, -1.96, 14.79], [-12.78, -4.5, 14.79], [-10.99, -7.07, 14.79], [-12.77, -9.58, 14.79], [-13.69, -5.14, 16.37], [-4.56, -7.69, 16.37], [-13.68, -10.25, 16.37], [-4.56, -2.55, 16.37], [-13.65, -7.1, 16.37], [-15.51, -9.64, 16.37], [-2.77, -1.93, 16.37], [-4.56, -4.45, 16.37], [-10.95, -0.0, 17.95], [-1.82, -2.56, 17.95], [-5.47, -5.12, 17.95], [-12.77, -7.69, 17.95], [-5.43, -1.96, 17.95], [-12.78, -4.5, 17.95], [-10.99, -7.07, 17.95], [-12.77, -9.58, 17.95], [-2.74, -5.14, 19.53], [-4.56, -7.69, 19.52], [-13.68, -10.25, 19.53], [-4.56, -2.55, 19.52], [-13.65, -7.09, 19.52], [-15.51, -9.63, 19.52], [-2.77, -1.93, 19.52], [-4.56, -4.45, 19.52], [-5.48, -10.27, 21.1], [-1.81, -2.55, 21.09], [-5.48, -5.11, 21.08], [-12.77, -7.68, 21.09], [-5.42, -1.96, 21.1], [-12.79, -4.49, 21.11], [-10.98, -7.07, 21.1], [-12.77, -9.59, 21.1], [-2.77, -5.12, 22.72], [-4.55, -7.68, 22.7], [-13.69, -10.23, 22.71], [-4.55, -2.53, 22.71], [-13.67, -7.07, 22.65], [-15.51, -9.62, 22.69], [-2.78, -1.93, 22.7], [-4.58, -4.43, 22.69], [-0.11, -0.09, 24.13], [-1.66, -2.67, 24.08], [-5.67, -5.22, 24.04], [-12.67, -7.7, 24.12], [-5.46, -1.89, 24.21], [-12.84, -4.49, 24.28], [-11.0, -7.04, 24.24], [-12.77, -9.51, 24.23], [-7.0, -7.66, 44.35], [-10.5, -9.09, 44.36], [-8.75, -8.37, 43.09], [-4.65, -0.67, 43.09], [-9.14, -6.52, 41.83], [-8.36, -10.24, 41.83], [-12.5, -7.65, 41.31], [-5.0, -9.08, 41.31], [-11.49, -3.23, 40.01], [-10.12, -0.66, 40.04], [-0.89, -1.37, 38.73], [-13.87, -10.23, 38.74], [-4.29, -2.53, 38.3], [-10.48, -9.08, 38.31], [-8.75, -8.37, 37.0], [-4.64, -0.66, 37.04], [-6.37, -1.37, 35.72], [-8.39, -10.23, 35.73], [-12.5, -7.66, 35.29], [-2.26, -3.94, 35.3], [-11.49, -3.23, 33.99], [-10.12, -0.66, 34.03], [-0.89, -1.37, 32.71], [-13.87, -10.23, 32.72], [-4.29, -2.53, 32.28], [-10.48, -9.08, 32.29], [-8.76, -8.36, 31.01], [-4.64, -0.66, 31.02], [-6.36, -1.4, 29.7], [-8.39, -10.19, 29.72], [-12.08, -8.46, 28.26], [-12.93, -4.84, 29.23], [-11.48, -3.49, 28.11], [-10.55, -0.74, 27.82], [-1.56, -1.72, 27.09], [-9.05, -0.32, 26.1], [-4.26, -2.53, 44.35], [-7.77, -3.95, 44.36], [-6.02, -3.24, 43.09], [-7.39, -5.81, 43.09], [-6.4, -1.38, 41.83], [-5.63, -5.1, 41.83], [-9.76, -2.52, 41.31], [-2.26, -3.95, 41.31], [-14.23, -8.37, 40.01], [-12.86, -5.8, 40.04], [-3.63, -6.51, 38.73], [-11.13, -5.09, 38.74], [-7.02, -7.66, 38.3], [-7.74, -3.94, 38.31], [-6.01, -3.23, 37.0], [-7.38, -5.8, 37.04], [-9.1, -6.51, 35.72], [-5.65, -5.09, 35.73], [-9.76, -2.53, 35.29], [-5.0, -9.08, 35.3], [-14.23, -8.37, 33.99], [-12.86, -5.8, 34.03], [-3.63, -6.51, 32.71], [-11.13, -5.09, 32.72], [-7.02, -7.66, 32.28], [-7.74, -3.94, 32.29], [-6.01, -3.25, 30.98], [-7.38, -5.8, 31.02], [-9.12, -6.52, 29.73], [-5.66, -5.1, 29.7], [-9.9, -2.38, 29.29], [-5.02, -8.91, 28.76], [-14.18, -8.67, 27.31], [-12.34, -6.29, 27.55], [-14.11, -6.67, 26.1], [-10.52, -5.12, 26.75]], "relaxed_positions_A": [[-8.41, -5.25, 7.09], [-9.87, -7.83, 7.11], [-2.92, -0.1, 7.09], [-9.86, -2.66, 7.13], [-8.2, -7.06, 6.95], [-10.07, -9.63, 6.84], [-8.24, -1.91, 6.9], [-10.05, -4.42, 6.88], [-10.98, -10.27, 8.41], [-7.28, -2.55, 8.42], [-10.97, -5.12, 8.41], [-7.29, -7.69, 8.44], [-10.92, -1.95, 8.48], [-7.3, -4.49, 8.45], [-5.52, -7.07, 8.46], [-7.31, -9.58, 8.45], [-8.22, -5.14, 10.06], [-10.03, -7.69, 10.07], [-8.21, -10.26, 10.07], [-10.03, -2.56, 10.07], [-8.17, -7.1, 10.05], [-10.05, -9.64, 10.03], [-8.24, -1.94, 10.04], [-10.04, -4.46, 10.04], [-5.48, -0.0, 11.62], [-7.3, -2.56, 11.62], [-10.94, -5.12, 11.62], [-7.3, -7.69, 11.62], [-10.91, -1.96, 11.62], [-7.3, -4.5, 11.62], [-5.51, -7.07, 11.62], [-7.29, -9.58, 11.62], [-8.21, -5.14, 13.21], [-10.04, -7.69, 13.21], [-8.2, -10.25, 13.21], [-10.04, -2.55, 13.21], [-8.17, -7.1, 13.21], [-10.04, -9.64, 13.21], [-8.25, -1.93, 13.21], [-10.03, -4.45, 13.21], [-5.48, -0.0, 14.79], [-7.3, -2.56, 14.79], [-10.94, -5.12, 14.79], [-7.3, -7.69, 14.79], [-10.91, -1.96, 14.79], [-7.3, -4.5, 14.79], [-5.51, -7.07, 14.79], [-7.29, -9.58, 14.79], [-8.21, -5.14, 16.37], [-10.04, -7.69, 16.37], [-8.2, -10.25, 16.37], [-10.04, -2.55, 16.37], [-8.17, -7.1, 16.37], [-10.04, -9.64, 16.37], [-8.25, -1.93, 16.37], [-10.03, -4.45, 16.37], [-5.48, -0.0, 17.95], [-7.3, -2.56, 17.95], [-10.94, -5.12, 17.95], [-7.3, -7.69, 17.95], [-10.91, -1.96, 17.95], [-7.3, -4.5, 17.95], [-5.51, -7.07, 17.95], [-7.29, -9.58, 17.95], [-8.22, -5.14, 19.53], [-10.04, -7.69, 19.53], [-8.2, -10.25, 19.53], [-10.03, -2.55, 19.52], [-8.18, -7.09, 19.52], [-10.03, -9.63, 19.52], [-8.25, -1.93, 19.52], [-10.03, -4.45, 19.53], [-10.94, -10.27, 21.09], [-7.29, -2.55, 21.09], [-10.95, -5.12, 21.1], [-7.3, -7.69, 21.08], [-10.91, -1.96, 21.08], [-7.32, -4.5, 21.13], [-5.51, -7.07, 21.1], [-7.3, -9.59, 21.12], [-8.25, -5.14, 22.75], [-10.04, -7.68, 22.74], [-8.2, -10.25, 22.76], [-10.02, -2.55, 22.68], [-8.18, -7.09, 22.68], [-10.02, -9.62, 22.7], [-8.25, -1.91, 22.69], [-10.04, -4.45, 22.71], [-5.66, -0.08, 24.06], [-7.15, -2.67, 24.06], [-11.11, -5.2, 24.14], [-7.12, -7.81, 24.03], [-10.93, -1.94, 24.16], [-7.35, -4.48, 24.33], [-5.51, -7.05, 24.25], [-7.27, -9.57, 24.29], [-2.94, -5.25, 7.09], [-4.39, -7.83, 7.11], [-8.39, -0.1, 7.09], [-4.38, -2.66, 7.13], [-13.67, -7.06, 6.95], [-15.55, -9.63, 6.84], [-2.76, -1.91, 6.9], [-4.57, -4.42, 6.88], [-5.5, -10.27, 8.41], [-1.81, -2.55, 8.42], [-5.49, -5.12, 8.41], [-12.76, -7.69, 8.44], [-5.44, -1.95, 8.48], [-12.78, -4.49, 8.45], [-10.99, -7.07, 8.46], [-12.78, -9.58, 8.45], [-2.75, -5.14, 10.06], [-4.56, -7.69, 10.07], [-13.69, -10.26, 10.07], [-4.55, -2.56, 10.07], [-13.64, -7.1, 10.05], [-15.53, -9.64, 10.03], [-2.76, -1.94, 10.04], [-4.57, -4.46, 10.04], [-10.95, -0.0, 11.62], [-1.82, -2.56, 11.62], [-5.47, -5.12, 11.62], [-12.77, -7.69, 11.62], [-5.43, -1.96, 11.62], [-12.78, -4.5, 11.62], [-10.99, -7.07, 11.62], [-12.77, -9.58, 11.62], [-13.69, -5.14, 13.21], [-4.56, -7.69, 13.21], [-13.68, -10.25, 13.21], [-4.56, -2.55, 13.21], [-13.65, -7.1, 13.21], [-15.51, -9.64, 13.21], [-2.77, -1.93, 13.21], [-4.56, -4.45, 13.21], [-10.95, -0.0, 14.79], [-1.82, -2.56, 14.79], [-5.47, -5.12, 14.79], [-12.77, -7.69, 14.79], [-5.43, -1.96, 14.79], [-12.78, -4.5, 14.79], [-10.99, -7.07, 14.79], [-12.77, -9.58, 14.79], [-13.69, -5.14, 16.37], [-4.56, -7.69, 16.37], [-13.68, -10.25, 16.37], [-4.56, -2.55, 16.37], [-13.65, -7.1, 16.37], [-15.51, -9.64, 16.37], [-2.77, -1.93, 16.37], [-4.56, -4.45, 16.37], [-10.95, -0.0, 17.95], [-1.82, -2.56, 17.95], [-5.47, -5.12, 17.95], [-12.77, -7.69, 17.95], [-5.43, -1.96, 17.95], [-12.78, -4.5, 17.95], [-10.99, -7.07, 17.95], [-12.77, -9.58, 17.95], [-2.74, -5.14, 19.53], [-4.56, -7.69, 19.53], [-13.68, -10.25, 19.53], [-4.56, -2.55, 19.53], [-13.65, -7.09, 19.52], [-15.51, -9.63, 19.53], [-2.77, -1.93, 19.53], [-4.56, -4.45, 19.53], [-5.48, -10.28, 21.1], [-1.82, -2.55, 21.09], [-5.48, -5.12, 21.09], [-12.77, -7.68, 21.09], [-5.43, -1.96, 21.1], [-12.79, -4.49, 21.12], [-10.98, -7.07, 21.1], [-12.77, -9.59, 21.1], [-2.77, -5.12, 22.72], [-4.55, -7.69, 22.7], [-13.69, -10.23, 22.71], [-4.56, -2.53, 22.72], [-13.66, -7.08, 22.65], [-15.51, -9.62, 22.69], [-2.78, -1.92, 22.7], [-4.58, -4.44, 22.7], [-0.12, -0.1, 24.12], [-1.68, -2.67, 24.08], [-5.67, -5.22, 24.06], [-12.66, -7.72, 24.11], [-5.47, -1.9, 24.21], [-12.84, -4.49, 24.3], [-10.99, -7.04, 24.24], [-12.77, -9.52, 24.24], [-7.01, -7.66, 44.36], [-10.51, -9.09, 44.36], [-8.76, -8.37, 43.09], [-4.65, -0.67, 43.09], [-9.15, -6.51, 41.83], [-8.37, -10.23, 41.83], [-12.5, -7.65, 41.31], [-5.01, -9.08, 41.31], [-11.49, -3.23, 40.01], [-10.13, -0.66, 40.04], [-0.9, -1.37, 38.74], [-13.87, -10.23, 38.74], [-4.29, -2.53, 38.31], [-10.48, -9.08, 38.31], [-8.76, -8.37, 37.0], [-4.65, -0.66, 37.04], [-6.37, -1.37, 35.73], [-8.4, -10.23, 35.73], [-12.5, -7.66, 35.3], [-2.27, -3.94, 35.3], [-11.5, -3.23, 33.99], [-10.12, -0.66, 34.03], [-0.9, -1.37, 32.72], [-13.87, -10.23, 32.72], [-4.29, -2.53, 32.29], [-10.48, -9.08, 32.29], [-8.76, -8.36, 31.0], [-4.64, -0.66, 31.01], [-6.37, -1.39, 29.7], [-8.39, -10.19, 29.73], [-12.09, -8.43, 28.28], [-12.93, -4.83, 29.21], [-11.48, -3.49, 28.1], [-10.53, -0.74, 27.81], [-1.56, -1.72, 27.1], [-9.03, -0.32, 26.08], [-4.27, -2.52, 44.36], [-7.77, -3.95, 44.36], [-6.02, -3.24, 43.09], [-7.39, -5.81, 43.09], [-6.41, -1.38, 41.83], [-5.63, -5.1, 41.83], [-9.77, -2.52, 41.31], [-2.27, -3.95, 41.31], [-14.23, -8.37, 40.01], [-12.86, -5.8, 40.04], [-3.64, -6.51, 38.74], [-11.14, -5.09, 38.74], [-7.03, -7.66, 38.31], [-7.74, -3.94, 38.31], [-6.02, -3.23, 37.0], [-7.39, -5.8, 37.04], [-9.11, -6.51, 35.73], [-5.66, -5.09, 35.73], [-9.77, -2.53, 35.3], [-5.01, -9.08, 35.3], [-14.23, -8.37, 33.99], [-12.86, -5.8, 34.03], [-3.64, -6.51, 32.72], [-11.14, -5.09, 32.72], [-7.03, -7.66, 32.29], [-7.74, -3.94, 32.29], [-6.01, -3.25, 30.98], [-7.39, -5.8, 31.02], [-9.14, -6.51, 29.74], [-5.67, -5.1, 29.7], [-9.89, -2.38, 29.29], [-4.99, -8.92, 28.76], [-14.17, -8.67, 27.3], [-12.33, -6.28, 27.54], [-14.11, -6.66, 26.09], [-10.5, -5.11, 26.76]], "largest_force_eV_per_A": 0.029}, "notes_on_the_results": {"warnings": ["The joined cell has rearranged, moving an atom of Se in SiSe₂ by 1.3 Å, and another search could end elsewhere."]}, "run_times": ["structure search with the learned potential PET-MAD and D3 (264 atoms): 759 s on 16 vCPUs (AMD EPYC).", "r²SCAN+rVV10 potentials and edges of a bulk crystal in our DFT code, 2 runs (6 to 8 atoms): 6 to 8 s each on 16 vCPUs (AMD EPYC, Intel Xeon).", "HSE06 band edges of a bulk crystal in our DFT code, 2 runs (6 to 8 atoms): 11 to 14 s each on 16 vCPUs (AMD EPYC, Intel Xeon).", "r²SCAN+rVV10 relaxation of a slab in our DFT code, 3 runs (72 to 264 atoms): 62 to 707 s each on 16 vCPUs (AMD EPYC).", "r²SCAN+rVV10 single point of a slab in our DFT code, 3 runs (72 to 264 atoms): 31 to 302 s each on 16 vCPUs (AMD EPYC)."]}